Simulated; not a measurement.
{"formula": "Hf3Pd2Pt", "space_group": "P2_1/m", "property": "Bader charges", "method": {"name": "r²SCAN, with Bader's analysis of the density", "program": "our DFT code", "known_error": "In our tests on over 100 crystals, our DFT code's and VASP's mean charges of an element differed by 0.01 e in the median, and by about 0.3 e at most, in perchlorates, where our DFT code's match a calculation with all the electrons."}, "notes": ["Sites are numbered by element in the order of the structure's list, and are given only where an element's atoms differ by 0.05 e or more.", "A Bader charge is not an oxidation state: in a salt it's usually smaller, and in an alloy it also counts how the atoms share the space.", "Our own script averages the atoms' charges, and gives any maximum of the density on a bond between two like atoms of a non-metal or metalloid to those atoms.", "Electrons between the atoms, as in an electride, count as an atom's unless the density has a maximum there.", "The values leave out spin–orbit coupling."], "values": {"mean_charges_e": {"Hf": 1.72, "Pd": -1.55, "Pt": -2.08}, "charges_of_unlike_sites_e": {"Hf1": 1.72, "Hf2": 1.77, "Hf3": 1.68, "Pd1": -1.51, "Pd2": -1.59}, "mean_basin_volumes_Å3": {"Hf": 14.0, "Pd": 22.1, "Pt": 25.1}}, "structure": {"cell": {"a": 5.379, "b": 4.389, "c": 9.466, "beta": 95.41}, "sites": [["Hf", "2e", 0.1008, 0.25, 0.2832], ["Hf", "2e", 0.236, 0.25, 0.9541], ["Hf", "2e", 0.3769, 0.25, 0.6186], ["Pd", "2e", 0.5996, 0.25, 0.1997], ["Pd", "2e", 0.8484, 0.25, 0.5282], ["Pt", "2e", 0.7349, 0.25, 0.8615]], "relaxed_in": "r²SCAN", "starting_structure": "a guess, made by putting other elements into another crystal's structure, and relaxing or resizing it with learned potentials"}, "ground_state": {"method": "r²SCAN", "program": "our DFT code", "energy_above_hull_meV_per_atom": 5, "magnetic_order": "none"}, "run_times": {"this_property": ["Our DFT code, r²SCAN single point with Bader charges (12 atoms, 392 k-points): 25 s on 16 vCPUs (AMD EPYC)."]}}